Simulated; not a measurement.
{"material": "Fm-3m TbTe(100) on P6₃/mmc MnTe(11-20)", "family": "metals on semiconductors and insulators", "design": {"substrate": "MnTe", "film": "TbTe", "fit": 1}, "method": "One abrupt interface between two stoichiometric slabs in vacuum, at 0 K, with the film strained to the substrate. Indices are on the axes of each space group's standard setting. Each crystal was relaxed beforehand in r²SCAN+rVV10 in VASP. The learned potential PET-MAD ranked its faces and endings, and with D3 chose the arrangement, and but for magnetic metals and some other magnets set the film's thinning and inner displacements and each slab's far face, which DFT holds as they are. r²SCAN+rVV10 in our DFT code (PAW, 480 eV, dipole correction) relaxed up to 6 Å on each side of the interface, and the same atoms of each slab alone, for up to three pairs of endings. The values are those of the pair with the highest work of separation less the cost of its two cuts, which is the potential's less what the bare slabs gain in DFT. Band edges are those of the unstrained bulk crystals in HSE06, plus any spin–orbit shift from r²SCAN in VASP, lined up by the atoms' potentials in each slab's middle, and followed to the interface along any field there.", "check_against_measurements": {"summary": "The barriers were compared with published measurements on 249 pairs, whatever face was measured and with a pair's two barriers related by its measured gap, and were 0.45 eV off for electrons and 0.53 for holes (root mean square), with the largest misses on wide gaps. Their differences between two substrates under one metal beat predicting none, though for electrons only narrowly without the gaps of over 5 eV, but those between two metals on one substrate didn't: they were 0.44 eV off against 0.38, though 70% of those measured at 0.2 eV or more had the right sign. The works were compared with those of 62 pairs, mostly from liquid drops on ceramics or glass and then raised by 28% (the median by which the solid metals' calculated surface energies exceed their liquids' measured surface tensions), and were 0.76 J/m² too high on average, most of all on nitrides, SiC and diamond, and their differences were worse than predicting none (1.04 against 0.54 J/m²). The dipole is unchecked. Where two metals' barriers were calculated to differ by 0.65 eV or more, the measured difference was typically a third of that, so a ranking of metals is the calculation's, and may not hold in real contacts. The 25 electron barriers that were calculated at 0.6 eV or less, with 1.5 eV or more for holes, were 0.5 eV too low on average. About a fifth of the library was added after this comparison: most of its magnets, ordered alloys and semimetals, every crystal of over 24 atoms, and those with Pr, Nd or a noble gas. Eleven electron barriers with those metals, seven of them Cr's, were then 0.77 eV off, or 0.43 without Cr on BN, which was 2.2 eV too low. Three more were stopped unfinished.", "properties": {"electron barrier": {"bar": "missed, with an error in a change of substrate of 0.63 eV, against a bar of 0.40 and 1.31 for predicting no change", "least_change_taken_as_resolved": "0.65 eV"}, "hole barrier": {"bar": "missed, with an error in a change of substrate of 0.80 eV, against a bar of 0.40 and 1.71 for predicting no change", "least_change_taken_as_resolved": "0.8 eV"}}, "failed": {"a barrier's change between two metals on one substrate": "an error of 0.44 eV, against a bar of 0.40 and 0.38 for predicting no change", "work of separation": "an error in a change of 1.04 J/m², against a bar of 0.45 and 0.54 for predicting no change"}}, "known_limit": "Against measurements of liquid metals on crystals with a gap, this method's works of separation did worse than predicting no change. They are those of ideal, clean faces, and can be many times the measured ones, above all on diamond, SiC and nitrides. Where our DFT code holds a lanthanide's 4f shell in the core, it uses pslibrary's PAW files with an added f projector. That projector was set by agreement with VASP, so a repeat in VASP isn't wholly independent.", "warnings": ["HSE06 can miss a magnet's gap by over 1 eV. It makes those of iron(III)'s and chromium(III)'s oxides too wide, and those of manganese(II)'s compounds too narrow.", "The 4f electrons of Tb are held in the core, as for a trivalent atom, by pslibrary's PAW files with an added f projector that was set by agreement with VASP.", "Nothing tests how far the two crystals would react in time, or whether this interface could be grown. Other faces, endings or oxygen contents can give very different values."], "caution": "Some of these results are doubtful; see the notes after them.", "substrate": {"formula": "MnTe", "space_group": "P6_3/mmc", "lattice_lengths_A": [4.113, 4.113, 6.571], "face": "(11-20)", "cells_in_the_ending": 1, "outer_planes_before_relaxing": "Mn₂Te₂, Mn₂Te₂ at 2.1 Å", "on_the_relaxed_bare_face": "each element's outermost atom lies at a depth of 0.0 Å for Te and 0.7 Å for Mn", "space_group_note": "The group is that without the spins. The cell was relaxed in a magnetic order of lower symmetry.", "hse06_gap_eV": 1.07, "r2scan_rvv10_gap_without_spin_orbit_coupling_eV": 0.75, "spin_orbit_coupling_included": true, "bare_ionisation_energy_eV": 5.01, "bare_electron_affinity_eV": 3.95}, "film": {"formula": "TbTe", "space_group": "Fm-3m", "lattice_lengths_A": [6.145, 6.145, 6.145], "face": "(100)", "cells_in_the_ending": 1, "outer_planes_before_relaxing": "TbTe, TbTe at 3.1 Å", "on_the_relaxed_bare_face": "each element's outermost atom lies at a depth of 0.0 Å for Te and 0.7 Å for Tb", "note": "The lattice lengths are the unstrained crystal's, and the bare levels the strained film's.", "bare_work_function_eV": 3.33}, "fit": "5 cells of TbTe(100) on 2 of MnTe(11-20), with [031] along [1-101], in 93.6 Å² and 128 atoms; the film is strained by +3.7% and −4.4% in the plane and +0.3% along its normal", "values": {"electron_barrier_eV": 0.2, "hole_barrier_eV": 0.86, "work_of_separation_J_per_m2": 0.43, "shortest_distance_across_A": 3.15, "interface_dipole_eV": -0.82}, "standard_errors": {"electron_barrier_eV": 0.2, "hole_barrier_eV": 0.2, "interface_dipole_eV": 0.2}, "definitions": {"electron_barrier_eV": "The substrate's conduction edge less the Fermi level.", "hole_barrier_eV": "The Fermi level less the substrate's valence edge.", "work_of_separation_J_per_m2": "The energy to part the interface into two relaxed slabs, with the film still strained.", "shortest_distance_across_A": "The shortest distance between an atom of the substrate and one of the film.", "interface_dipole_eV": "How far joining raises the film's levels against the substrate's, from where a common vacuum level puts them.", "standard_errors": "Rough allowances for tied endings, a field in a slab, charge in r²SCAN's bands or a semimetal's gap on the k-mesh. They aren't statistical, and leave out the method's own error."}, "search": ["the learned potential PET-MAD, with D3's dispersion, relaxed 32 placings, and has a work of separation of 0.43 J/m² for this one", "MnTe ends, before relaxing and in one cell of its face, in Mn₂Te₂, Mn₂Te₂ at 2.1 Å", "TbTe ends, before relaxing and in one cell of its face, in TbTe, TbTe at 3.1 Å", "the potential has no spin, and was given Mg in place of Mn and Y in place of Tb"], "other_endings": [], "bonding": "shortest distance across 3.15 Å (Tb–Te, the film's atom first); contacts within 1.17 times their covalent radii and 0.7 Å of both atoms' shortest: Tb–Te 4.3 per nm² at 3.15–3.67 Å", "magnetism": ["bulk MnTe is antiferromagnetic, with 4.3 µB on Mn, which came lowest from 6 collinear starts in VASP's r²SCAN before it was relaxed, by 33 meV for each magnetic atom; longer and non-collinear orders weren't tried, and the real crystal's may differ", "in our DFT code's spheres, which differ from VASP's, its magnetic atoms nearest the interface have 4.2 to 4.3 µB on Mn, against 4.3 µB on Mn at the bare face; inside the slab they have 4.4 µB on Mn", "MnTe's cells are counted as magnetic ones, and its slab's moments needn't cancel", "MnTe's spin–orbit shifts are for one arbitrary direction of its spins", "with spins started as in the bulk, the joined cell has 0.0 µB, and its parts 0.0"], "moments_of_the_structures_atoms_bohr_magnetons": [4.36, -4.36, 0.0, -0.0, 4.42, -4.42, 0.0, 0.0, 4.37, -4.37, 0.0, -0.0, 4.38, -4.38, -0.0, -0.0, 4.35, -4.35, -0.0, -0.0, 4.35, -4.35, 0.0, -0.0, 4.35, -4.35, 0.0, -0.0, 4.36, -4.36, 0.0, 0.0, 4.34, -4.33, 0.0, -0.0, 4.34, -4.35, -0.0, 0.0, 4.23, -4.33, 0.0, -0.0, 4.36, -4.36, 0.0, -0.0, 4.42, -4.42, 0.0, 0.0, 4.37, -4.37, 0.0, -0.0, 4.38, -4.38, 0.0, -0.0, 4.35, -4.35, 0.0, 0.0, 4.35, -4.35, -0.0, -0.0, 4.35, -4.35, -0.0, 0.0, 4.37, -4.37, 0.0, -0.0, 4.36, -4.34, -0.01, 0.0, 4.36, -4.37, 0.0, 0.0, 4.27, -4.2, 0.0, -0.01, -0.0, -0.0, -0.0, -0.0, -0.01, 0.0, -0.0, -0.0, 0.0, -0.0, 0.0, 0.0, 0.01, 0.0, -0.0, 0.01, 0.0, 0.0, -0.0, 0.0, 0.01, 0.0, -0.0, -0.0, 0.0, -0.0, 0.0, 0.0, 0.0, -0.0, -0.01, 0.0, 0.0, -0.0, 0.0, 0.0, 0.01, 0.0, 0.01, -0.0], "structure": {"cell_A": [[6.571, 7.123, 0.0], [-6.571, 7.123, 0.0], [0.0, 0.0, 48.0]], "symbols": "Mn Mn Te Te Mn Mn Te Te Mn Mn Te Te Mn Mn Te Te Mn Mn Te Te Mn Mn Te Te Mn Mn Te Te Mn Mn Te Te Mn Mn Te Te Mn Mn Te Te Mn Mn Te Te Mn Mn Te Te Mn Mn Te Te Mn Mn Te Te Mn Mn Te Te Mn Mn Te Te Mn Mn Te Te Mn Mn Te Te Mn Mn Te Te Mn Mn Te Te Mn Mn Te Te Mn Mn Te Te Tb Te Tb Te Tb Te Tb Te Tb Te Tb Te Tb Te Tb Te Tb Te Tb Te Tb Te Tb Te Tb Te Tb Te Tb Te Tb Te Tb Te Tb Te Tb Te Tb Te", "substrate_atoms": 88, "positions_from_the_learned_potential_A": [[-0.0, 0.0, 7.52], [-3.29, 7.12, 7.52], [-1.64, 12.1, 6.76], [1.64, 2.15, 6.77], [-0.01, 3.57, 8.93], [3.28, 3.56, 8.94], [-1.64, 8.42, 9.36], [1.64, 5.83, 9.36], [6.57, 7.12, 11.48], [-3.29, 7.12, 11.48], [-1.64, 11.87, 11.3], [1.64, 2.37, 11.31], [0.0, 3.56, 13.51], [3.29, 3.56, 13.51], [-1.64, 8.31, 13.51], [1.64, 5.94, 13.51], [0.0, 0.0, 15.57], [-3.29, 7.12, 15.57], [-1.64, 11.87, 15.57], [1.64, 2.37, 15.57], [0.0, 3.56, 17.62], [3.29, 3.56, 17.62], [-1.64, 8.31, 17.62], [1.64, 5.94, 17.62], [-0.0, 0.0, 19.68], [-3.29, 7.12, 19.68], [-1.64, 11.87, 19.68], [1.64, 2.37, 19.68], [0.0, 3.56, 21.73], [3.29, 3.56, 21.73], [-1.64, 8.31, 21.73], [1.64, 5.94, 21.73], [6.56, 7.11, 23.77], [-3.25, 7.12, 23.77], [-1.68, 11.87, 23.92], [1.65, 2.32, 23.88], [0.03, 3.44, 26.01], [-3.33, 10.53, 25.98], [-1.5, 8.37, 26.1], [1.63, 5.75, 25.89], [0.07, 0.2, 27.76], [-3.33, 7.27, 27.94], [-1.08, 12.01, 28.45], [1.62, 2.48, 28.34], [-0.0, 7.12, 7.52], [3.28, 7.12, 7.52], [-1.64, 4.98, 6.76], [1.64, 9.27, 6.77], [-0.01, 10.69, 8.93], [3.28, 10.68, 8.94], [4.93, 8.42, 9.36], [-4.93, 5.83, 9.36], [-0.0, 7.12, 11.48], [3.28, 7.12, 11.48], [-1.64, 4.75, 11.3], [1.64, 9.5, 11.31], [0.0, 10.68, 13.51], [-3.29, 3.56, 13.51], [4.93, 8.31, 13.51], [-4.93, 5.94, 13.51], [0.0, 7.12, 15.57], [3.29, 7.12, 15.57], [-1.64, 4.75, 15.57], [1.64, 9.5, 15.57], [-0.0, 10.68, 17.62], [-3.29, 3.56, 17.62], [4.93, 8.31, 17.62], [-4.93, 5.94, 17.62], [-0.0, 7.12, 19.68], [3.29, 7.12, 19.68], [-1.64, 4.75, 19.68], [1.64, 9.5, 19.68], [0.0, 10.68, 21.73], [-3.29, 3.56, 21.73], [4.93, 8.31, 21.73], [-4.93, 5.94, 21.73], [0.01, 7.15, 23.78], [3.26, 7.14, 23.75], [-1.6, 4.74, 23.93], [1.64, 9.53, 23.99], [-0.05, 10.86, 26.0], [-3.23, 3.66, 26.05], [4.84, 8.35, 25.93], [-4.86, 6.01, 25.89], [-0.03, 6.7, 27.95], [3.48, 6.64, 27.75], [-2.06, 4.81, 28.46], [1.84, 8.47, 28.82], [-4.15, 7.57, 40.57], [1.11, 3.29, 41.24], [1.1, 3.3, 38.12], [-4.15, 7.58, 37.63], [-4.18, 7.58, 34.36], [1.08, 3.29, 34.86], [1.15, 3.09, 31.78], [-4.07, 7.37, 31.28], [-0.21, 6.15, 40.57], [-1.52, 8.99, 41.24], [-1.52, 9.0, 38.12], [-0.21, 6.15, 37.63], [-0.21, 6.15, 34.48], [-1.54, 8.96, 34.97], [-1.56, 8.99, 32.01], [-0.17, 6.11, 31.47], [1.11, 10.42, 40.57], [-0.21, 13.27, 41.24], [-0.21, 13.27, 38.12], [1.11, 10.43, 37.63], [1.1, 10.39, 34.54], [-0.21, 13.26, 34.88], [-0.28, 13.25, 31.86], [1.02, 10.52, 31.55], [-1.52, 1.87, 40.57], [-2.84, 4.72, 41.24], [-2.84, 4.73, 38.12], [-1.52, 1.88, 37.63], [-1.5, 1.83, 34.28], [-2.83, 4.7, 34.81], [-2.74, 4.54, 31.72], [-1.48, 1.76, 31.18], [3.73, 4.72, 40.57], [2.42, 7.57, 41.24], [2.42, 7.58, 38.12], [3.74, 4.73, 37.63], [3.74, 4.66, 34.52], [2.45, 7.55, 34.87], [2.37, 7.7, 31.79], [3.64, 4.7, 31.52]], "relaxed_positions_A": [[-0.0, 0.0, 7.52], [-3.29, 7.12, 7.52], [-1.64, 12.1, 6.76], [1.64, 2.15, 6.77], [-0.01, 3.57, 8.93], [3.28, 3.56, 8.94], [-1.64, 8.42, 9.36], [1.64, 5.83, 9.36], [6.57, 7.12, 11.48], [-3.29, 7.12, 11.48], [-1.64, 11.87, 11.3], [1.64, 2.37, 11.31], [0.0, 3.56, 13.51], [3.29, 3.56, 13.51], [-1.64, 8.31, 13.51], [1.64, 5.94, 13.51], [0.0, 0.0, 15.57], [-3.29, 7.12, 15.57], [-1.64, 11.87, 15.57], [1.64, 2.37, 15.57], [0.0, 3.56, 17.62], [3.29, 3.56, 17.62], [-1.64, 8.31, 17.62], [1.64, 5.94, 17.62], [0.0, 0.0, 19.68], [-3.29, 7.12, 19.68], [-1.64, 11.87, 19.68], [1.64, 2.37, 19.68], [0.0, 3.56, 21.73], [3.29, 3.56, 21.73], [-1.64, 8.31, 21.73], [1.64, 5.94, 21.73], [6.54, 7.12, 23.77], [-3.22, 7.12, 23.77], [-1.69, 11.87, 23.87], [1.65, 2.31, 23.83], [0.05, 3.43, 25.97], [-3.36, 10.52, 25.93], [-1.51, 8.39, 26.05], [1.64, 5.74, 25.87], [0.11, 0.19, 27.66], [-3.38, 7.24, 27.83], [-1.04, 12.08, 28.34], [1.61, 2.44, 28.21], [-0.0, 7.12, 7.52], [3.28, 7.12, 7.52], [-1.64, 4.98, 6.76], [1.64, 9.27, 6.77], [-0.01, 10.69, 8.93], [3.28, 10.68, 8.94], [4.93, 8.42, 9.36], [-4.93, 5.83, 9.36], [-0.0, 7.12, 11.48], [3.28, 7.12, 11.48], [-1.64, 4.75, 11.3], [1.64, 9.5, 11.31], [0.0, 10.68, 13.51], [-3.29, 3.56, 13.51], [4.93, 8.31, 13.51], [-4.93, 5.94, 13.51], [0.0, 7.12, 15.57], [3.29, 7.12, 15.57], [-1.64, 4.75, 15.57], [1.64, 9.5, 15.57], [0.0, 10.68, 17.62], [-3.29, 3.56, 17.62], [4.93, 8.31, 17.62], [-4.93, 5.94, 17.62], [0.0, 7.12, 19.68], [3.29, 7.12, 19.68], [-1.64, 4.75, 19.68], [1.64, 9.5, 19.68], [0.0, 10.68, 21.73], [-3.29, 3.56, 21.73], [4.93, 8.31, 21.73], [-4.93, 5.94, 21.73], [0.02, 7.15, 23.81], [3.25, 7.14, 23.77], [-1.59, 4.75, 23.88], [1.64, 9.53, 23.95], [-0.07, 10.87, 25.94], [-3.19, 3.69, 25.98], [4.84, 8.36, 25.89], [-4.87, 5.99, 25.8], [-0.09, 6.7, 27.83], [3.54, 6.65, 27.66], [-2.08, 4.84, 28.34], [1.82, 8.38, 28.7], [-4.16, 7.56, 40.56], [1.1, 3.28, 41.22], [1.09, 3.29, 38.11], [-4.16, 7.56, 37.61], [-4.18, 7.6, 34.3], [1.08, 3.29, 34.83], [1.14, 3.09, 31.74], [-4.09, 7.39, 31.21], [-0.22, 6.13, 40.56], [-1.53, 8.98, 41.22], [-1.53, 8.99, 38.11], [-0.22, 6.14, 37.61], [-0.21, 6.14, 34.47], [-1.54, 8.97, 34.91], [-1.57, 8.96, 31.91], [-0.17, 6.09, 31.43], [1.1, 10.41, 40.56], [-0.22, 13.25, 41.22], [-0.22, 13.26, 38.11], [1.1, 10.41, 37.61], [1.11, 10.38, 34.5], [-0.2, 13.27, 34.81], [-0.26, 13.25, 31.73], [1.04, 10.47, 31.5], [-1.53, 1.86, 40.56], [-2.85, 4.7, 41.22], [-2.85, 4.71, 38.11], [-1.53, 1.87, 37.61], [-1.51, 1.85, 34.25], [-2.84, 4.72, 34.79], [-2.76, 4.55, 31.68], [-1.49, 1.77, 31.13], [3.72, 4.71, 40.56], [2.41, 7.55, 41.22], [2.41, 7.56, 38.11], [3.73, 4.72, 37.61], [3.73, 4.69, 34.5], [2.45, 7.56, 34.84], [2.4, 7.64, 31.71], [3.66, 4.69, 31.47]], "largest_force_eV_per_A": 0.058}, "notes_on_the_results": {"warnings": ["The Fermi level has reached r²SCAN's own conduction band, whose carriers hold it back, so the barriers are less sure. The edges are read just behind the relaxed atoms.", "The joined cell has rearranged, moving an atom of Te in MnTe by 1.4 Å, and another search could end elsewhere.", "The crystals have begun to react or mix, and the values include that. These atoms have lost at least half of their shortest bonds to their own crystal, and are bonded to the other: 1 Te of MnTe (from Mn to Tb)."]}, "run_times": ["structure search with the learned potential PET-MAD and D3 (128 atoms): 208 s on 16 vCPUs (AMD EPYC).", "r²SCAN+rVV10 potentials and edges of a bulk crystal in our DFT code (4 atoms): 6 s on 16 vCPUs (AMD EPYC).", "HSE06 band edges of a bulk crystal in our DFT code (4 atoms): 14 s on 16 vCPUs (AMD EPYC).", "r²SCAN+rVV10 relaxation of a slab in our DFT code, 3 runs (40 to 128 atoms): 37 to 2,058 s each on 16 vCPUs (Intel Xeon).", "r²SCAN+rVV10 single point of a slab in our DFT code, 2 runs (88 to 128 atoms): 183 to 524 s each on 60 vCPUs (AMD EPYC, Intel Xeon).", "r²SCAN+rVV10 single point of a slab in our DFT code (40 atoms): 78 s on 16 vCPUs (Intel Xeon)."]}